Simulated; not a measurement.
{"formula": "Ra2AsBr", "space_group": "R-3m", "property": "Bader charges", "method": {"name": "r²SCAN+rVV10, with Bader's analysis of the density", "program": "our DFT code", "known_error": "In our tests on over 100 crystals, our DFT code's and VASP's mean charges of an element differed by 0.01 e in the median, and by about 0.3 e at most, in perchlorates, where our DFT code's match a calculation with all the electrons."}, "notes": ["A Bader charge is not an oxidation state: in a salt it's usually smaller, and in an alloy it also counts how the atoms share the space.", "Our own script averages the atoms' charges, and gives any maximum of the density on a bond between two like atoms of a non-metal or metalloid to those atoms.", "The values leave out spin–orbit coupling.", "The remaining notes are on the crystal's structure and ground state.", "Nearly all the compounds of Ra from which the hull is built are copies of like elements' compounds, so a missing competing phase is likelier than usual.", "The gap in r²SCAN+rVV10 is typically 20 to 30% too narrow, by our tests."], "structure": {"cell": {"a": 4.906, "c": 23.971}, "sites": [["Ra", "6c", 0, 0, 0.2598], ["As", "3a", 0, 0, 0], ["Br", "3b", 0, 0, 0.5]], "relaxed_in": "r²SCAN+rVV10", "starting_structure": "a guess, made by putting other elements into another crystal's structure, with its cell estimated from like compounds, by learned potentials and a fit to DFT's volumes"}, "values": {"mean_charges_e": {"Ra": 1.4, "As": -1.92, "Br": -0.87}, "mean_basin_volumes_Å3": {"Ra": 35.6, "As": 49.4, "Br": 46.0}}, "ground_state": {"method": "r²SCAN+rVV10", "program": "our DFT code", "energy_above_hull_meV_per_atom": 0, "magnetic_order": "none"}, "run_times": {"this_property": ["Our DFT code, r²SCAN+rVV10 single point with Bader charges (4 atoms, 256 k-points): 31 s on 4 vCPUs (Intel Xeon)."]}}